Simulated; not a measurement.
{"formula": "Ta3Mn8In", "space_group": "P3m1", "property": "altermagnetism and spin splitting", "method": {"name": "r²SCAN", "program": "dft", "known_error": "Its classing of a given order agreed with a second analysis for all 137 antiferromagnets in our tests, so it is as sure as the calculated order and structure."}, "notes": ["The values leave out spin–orbit coupling.", "The remaining notes are on the crystal's structure and ground state.", "r²SCAN can give a metal moments that are too large, or that the real one lacks, and can choose the wrong order.", "r²SCAN's large moments on Mn made several metals' volumes over 5% too large in our tests."], "caution": "The crystal's structure or ground state is in some doubt; see the notes after the results.", "values": {"is_altermagnet": false, "largest_spin_moment_within_a_sphere_μB": 3.02}, "structure": {"cell": {"a": 4.964, "c": 8.062}, "sites": [["Ta", "1a", 0, 0, 0], ["Ta", "1a", 0, 0, 0.358], ["Ta", "1b", "1/3", "2/3", 0.4925], ["Mn", "1c", "2/3", "1/3", 0.4165], ["Mn", "1c", "2/3", "1/3", 0.9221], ["Mn", "3d", 0.4954, 0.5046, 0.1754], ["Mn", "3d", 0.8378, 0.1622, 0.6667], ["In", "1b", "1/3", "2/3", 0.8607]], "relaxed_in": "r²SCAN", "starting_structure": "a guess, made by putting other elements into another crystal's structure, and relaxing or resizing it with learned potentials"}, "ground_state": {"method": "r²SCAN", "program": "dft", "energy_above_hull_meV_per_atom": 37, "magnetic_order": "antiferromagnetic"}, "notes_on_the_results": {"notes": ["In the calculated order, spins are opposed in 2/3 of the Mn3–Mn3 pairs at 2.41 Å and in 2/3 of the Mn4–Mn4 pairs at 2.42 Å. An element's sites are numbered as they come in the structure. The real crystal's pattern can be another.", "It isn't an altermagnet, since a translation takes one spin's atoms to the other's, which makes the two spins' bands the same at every k-point. None of the orders that were searched is one.", "The remaining notes are on the crystal's structure and ground state.", "A non-collinear magnetic order, of which none was calculated, is likely to be lower.", "In its magnetic order, a distortion strains the crystal by up to 1.0% and shifts atoms by up to 0.06 Å, which is averaged out in the structure that is given."]}}